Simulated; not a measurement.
{"title": "Au dissolved in Ta₂AlC", "series": ["Au in conducting carbides, between the sites", "Au in conducting carbides, on a metal's site", "Au in conducting carbides, on a non-metal's site", "Guests in Ta₂AlC, between the sites", "Guests in Ta₂AlC, on the Al site", "Guests in Ta₂AlC, on the C site", "Guests in Ta₂AlC, on the Ta site"], "method": "Plane-wave PAW DFT in our DFT code, in a neutral periodic cell of the ideal crystal, of fixed size, at 0 K, with no zero-point energy or spin–orbit coupling. The learned potential PET-OMat-S 1.0 proposed starting structures, and gives none of the values. r²SCAN relaxed them with quicker settings: a 2×2×2 k-mesh, a smearing of 0.2 eV, coarser grids, larger cores for a host's late metals, and plane waves that fade out around 390 eV. r²SCAN's energies are single points at those structures, on a 6×6×5 mesh (interpolated from a coarser one) with that cutoff at 450 eV and a search for lower electronic and magnetic states, and are extrapolated from a smearing of 0.1 eV to none. PBEsol, RPBE and optB86b-vdW gave single points on the coarse mesh, with spin only where r²SCAN has moments and with those structures stretched to each one's own lattice, and take r²SCAN's correction for the mesh. Tantalum has 13 valence electrons.", "definitions": "A solution energy is that of putting one guest atom in the crystal, and is positive where that costs energy. The guest comes from face-centred cubic Au. A removed host atom joins its own pure element (body-centred cubic Ta; face-centred cubic Al; diamond), so energies for different sites aren't for one equilibrium. A relaxation volume is by how much the defect would swell the crystal at a fixed shape (which the bulk modulus also assumes), from the cell's pressure. The strain energy is roughly what that swelling would take off the solution energy, and hasn't been taken off.", "known_errors": "These solution energies haven't been checked against measurements. In tests, a final mesh 1.6 times as dense moved 9 solution energies by 0.03 eV on average (0.9% of their size, and 0.06 eV at most). Cells of twice the size moved 15 solution energies by 0.05 eV on average (1.4% of their size, and 0.19 eV at most). VASP in our DFT code's place moved 9 solution energies by 0.01 eV on average (0.3% of their size, and 0.03 eV at most).", "host": {"name": "Ta₂AlC", "structure": "layered MAX phase", "space_group": "P6_3/mmc (194)", "r²SCAN lattice constants, Å": [3.076, 3.076, 13.93], "r²SCAN bulk modulus, GPa": 205, "supercell": "128 sites, at least 12.3 Å from their images", "formation energy, eV per atom": {"r²SCAN": -0.62, "PBEsol": -0.58, "RPBE": -0.56, "optB86b-vdW": -0.57}}, "sites": {"on the Ta site": {"solution energy, eV": {"against pure Ta": {"r²SCAN": 2.8, "PBEsol": 2.88, "RPBE": 2.65, "optB86b-vdW": 2.75}}, "agreement": "r²SCAN, PBEsol, RPBE and optB86b-vdW put it from 2.65 to 2.88 eV, a spread of 8% of r²SCAN's value.", "in r²SCAN": {"guest's nearest atoms' distances, Å": {"Al": [2.48, 2.48, 2.48], "C": [2.78, 2.78, 2.8], "Ta": [3.14, 3.14, 3.15, 3.15, 3.16, 3.16]}, "guest's moment, μB": 0.0, "relaxation volume, Å³": 4.2, "those distances in the perfect crystal, Å": {"C": [2.18, 2.18, 2.18]}, "guest's distance from the site, Å": 0.81, "largest move of a host atom, Å": 0.23, "strain energy of the fixed cell, eV": 0.01, "atoms around the guest (x y z from it, Å)": "Al -1.72 -1.00 1.47; Al 1.72 -1.00 1.47; Al 0.00 1.99 1.48; C 1.56 0.90 -2.12; C -1.56 0.90 -2.12; C 0.00 -1.82 -2.13; Ta 1.53 2.61 -0.85; Ta -1.53 2.61 -0.85; Ta -3.03 0.01 -0.86; Ta 3.03 0.01 -0.86; Ta 1.50 -2.64 -0.86; Ta -1.50 -2.64 -0.86"}}, "on the Al site": {"solution energy, eV": {"against pure Al": {"r²SCAN": 0.5, "PBEsol": 0.32, "RPBE": 0.35, "optB86b-vdW": 0.37}}, "agreement": "r²SCAN, PBEsol, RPBE and optB86b-vdW put it from 0.32 to 0.50 eV, a spread of 36% of r²SCAN's value.", "in r²SCAN": {"guest's nearest atoms' distances, Å": {"Ta": [2.88, 2.88, 2.88, 2.88, 2.91, 2.91], "Al": [2.99, 2.99, 3.01, 3.02, 3.05, 3.05]}, "guest's moment, μB": 0.0, "relaxation volume, Å³": 3.3, "those distances in the perfect crystal, Å": {"Ta": [2.85, 2.85, 2.85, 2.85, 2.85, 2.85], "Al": [3.08, 3.08, 3.08, 3.08, 3.08, 3.08]}, "guest's distance from the site, Å": 0.03, "largest move of a host atom, Å": 0.06, "strain energy of the fixed cell, eV": 0.0, "atoms around the guest (x y z from it, Å)": "Ta -1.55 0.85 -2.27; Ta -1.55 0.85 2.27; Ta 1.55 0.85 2.27; Ta 1.55 0.85 -2.27; Ta 0.00 -1.83 2.26; Ta 0.00 -1.83 -2.26; Al -1.51 2.58 0.00; Al 1.52 2.58 0.00; Al -3.01 -0.03 0.00; Al 3.02 -0.03 0.00; Al 1.50 -2.66 0.00; Al -1.50 -2.66 0.00"}}, "on the C site": {"solution energy, eV": {"against pure C": {"r²SCAN": 8.4, "PBEsol": 8.17, "RPBE": 7.93, "optB86b-vdW": 8.01}}, "agreement": "r²SCAN, PBEsol, RPBE and optB86b-vdW put it from 7.93 to 8.40 eV, a spread of 6% of r²SCAN's value.", "in r²SCAN": {"guest's nearest atoms' distances, Å": {"Ta": [2.48, 2.48, 2.48, 2.48, 2.48, 2.48], "C": [3.09, 3.09, 3.09, 3.09, 3.09, 3.09]}, "guest's moment, μB": 0.0, "relaxation volume, Å³": 23.2, "those distances in the perfect crystal, Å": {"Ta": [2.18, 2.18, 2.18, 2.18, 2.18, 2.18]}, "guest's distance from the site, Å": 0.0, "largest move of a host atom, Å": 0.3, "strain energy of the fixed cell, eV": 0.19, "atoms around the guest (x y z from it, Å)": "Ta 0.00 2.00 1.46; Ta 0.00 -2.00 -1.46; Ta -1.75 -1.01 1.44; Ta 1.75 -1.01 1.44; Ta -1.75 1.01 -1.44; Ta 1.75 1.01 -1.44; C 1.54 2.67 0.00; C -1.54 2.67 0.00; C 1.54 -2.67 0.00; C -1.54 -2.67 0.00; C 3.09 0.00 0.00; C -3.09 0.00 0.00"}}, "added, as an interstitial": {"solution energy, eV": {"r²SCAN": 1.32, "PBEsol": 1.19, "RPBE": 1.37, "optB86b-vdW": 1.27}, "agreement": "r²SCAN, PBEsol, RPBE and optB86b-vdW put it from 1.19 to 1.37 eV, a spread of 14% of r²SCAN's value.", "in r²SCAN": {"form": "The guest lies off the sites, 1.76 Å from the nearest.", "guest's nearest atoms' distances, Å": {"Al": [2.31, 2.32, 2.32], "Ta": [2.85, 2.85, 2.85, 2.86, 2.86, 2.86]}, "guest's moment, μB": 0.0, "relaxation volume, Å³": 16.0, "atoms around the guest (x y z from it, Å)": "Al 0.01 -2.31 0.00; Al -1.96 1.24 0.00; Al 1.97 1.24 0.00; Ta -1.54 -0.89 -2.23; Ta -1.54 -0.89 2.23; Ta 1.55 -0.89 2.23; Ta 1.55 -0.89 -2.23; Ta 0.00 1.79 2.23; Ta 0.00 1.79 -2.23; C 0.00 0.02 3.48; C 0.00 0.02 -3.48", "strain energy of the fixed cell, eV": 0.09}}}, "run_times": ["r²SCAN relaxation of the perfect supercell, in our DFT code (128 atoms): 80 s on 16 vCPUs (AMD EPYC).", "r²SCAN single points at the full cutoff, on the fine mesh with a search for lower electronic states, and on the coarse mesh, in our DFT code (128 atoms): 339 s on 32 vCPUs (AMD EPYC).", "single points in PBEsol, RPBE, optB86b-vdW, in our DFT code (128 atoms): 121 s on 8 vCPUs (AMD EPYC).", "relaxations of a reference crystal or molecule in each functional, in our DFT code, 10 runs (1 to 8 atoms): 5 to 43 s each on 8 vCPUs (AMD EPYC, Intel Xeon).", "a search for single sites' forms with the learned potential PET-OMat-S 1.0, which only proposes structures, 3 runs (128 atoms): 77 to 138 s each on 4 vCPUs (AMD EPYC).", "r²SCAN relaxations of one site, in our DFT code, 3 runs (128 atoms): 123 to 185 s each on 8 vCPUs (AMD EPYC 9755).", "r²SCAN single points at the full cutoff, on the fine mesh with a search for lower electronic states, and on the coarse mesh, in our DFT code, 7 runs (128 to 129 atoms): 33 to 56 s each on one H100.", "single points in PBEsol, RPBE, optB86b-vdW, in our DFT code, 4 runs (128 to 129 atoms): 11 to 39 s each on one H100.", "a search for forms and paths with the learned potential PET-OMat-S 1.0, which only proposes structures (129 atoms): 1,183 s on 8 vCPUs (Intel Xeon).", "a stretch of the search for the lowest path, which is many r²SCAN relaxations and elastic bands, in our DFT code (129 atoms): 526 s on one H100."]}